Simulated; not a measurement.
{"formula": "Fr2SeBr4Cl2", "space_group": "I4/mmm", "property": "Bader charges", "method": {"name": "r²SCAN+rVV10, with Bader's analysis of the density", "program": "our DFT code", "known_error": "In our tests on over 100 crystals, our DFT code's and VASP's mean charges of an element differed by 0.01 e in the median, and by about 0.3 e at most, in perchlorates, where our DFT code's match a calculation with all the electrons."}, "notes": ["A Bader charge is not an oxidation state: in a salt it's usually smaller, and in an alloy it also counts how the atoms share the space.", "Our own script averages the atoms' charges, and gives any maximum of the density on a bond between two like atoms of a non-metal or metalloid to those atoms.", "The values leave out spin–orbit coupling.", "The remaining notes are on the crystal's structure and ground state.", "Nearly all the compounds of Fr from which the hull is built are copies of like elements' compounds, so a missing competing phase is likelier than usual.", "The gap of a halide in r²SCAN+rVV10 is typically 25 to 35% too narrow, by our tests."], "values": {"mean_charges_e": {"Fr": 0.87, "Se": 1.01, "Br": -0.42, "Cl": -0.52}, "mean_basin_volumes_Å3": {"Fr": 40.3, "Se": 15.0, "Br": 36.1, "Cl": 31.6}}, "structure": {"cell": {"a": 7.479, "c": 10.872}, "sites": [["Fr", "4d", 0, 0.5, 0.25], ["Se", "2a", 0, 0, 0], ["Br", "8h", 0.245, 0.245, 0], ["Cl", "4e", 0, 0, 0.2236]], "relaxed_in": "r²SCAN+rVV10", "starting_structure": "a guess, made by putting other elements into another crystal's structure, with its cell estimated from like compounds, by learned potentials and a fit to DFT's volumes"}, "ground_state": {"method": "r²SCAN+rVV10", "program": "our DFT code", "energy_above_hull_meV_per_atom": 3, "magnetic_order": "none"}, "run_times": {"this_property": ["Our DFT code, r²SCAN+rVV10 single point with Bader charges (9 atoms, 5×5×5 k-mesh): 41 s on 4 vCPUs (Intel Xeon)."]}}